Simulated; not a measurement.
{"series": "Adsorption of the monoaminosilanes on Si₀.₅Ge₀.₅(100)-(2×1), with one Cl on each dimer atom", "what_changes": "the amino group", "about": "These values are gathered from the members' own records, and the series may have further members that aren't given here. A pair of members is compared in the methods that have both. The methods disagree on it if two put it in opposite orders, each by more than any stated margin, and it's otherwise too close to tell if one is within that margin. Signs are counted likewise. A percentage is null where the mean size is within the margin. Agreement between methods doesn't show that they're right.", "quantities": [{"quantity": "adsorption energy, in eV", "methods_and_checks": ["Plane-wave PAW DFT, with one adsorbate in a periodic slab's cell. A learned potential proposed the poses, r²SCAN+rVV10 relaxed the best, and the other functionals took its lowest structure, which they relaxed again on metals and left as it was elsewhere, so another form may be lower in them. Each value is for the lowest structure found in which the adsorbate stays whole, counted from the clean slab and the free adsorbate, and is negative for binding. A member that reacted in every start, or in effect in its lowest structure, is missing. Reactions weren't searched for and no barrier was calculated, so a member with no remark on a lower product may be only metastable too. Members can also differ in their cell, as each one's coverage shows, and unlike surfaces in their slab's thickness and in how fully they're ended."], "members": [{"member": "SiH3(NMe2)", "note": "0.8 per nm²; no bond to the surface; its class is unchecked against measurements", "r²SCAN+rVV10": -0.33, "rev-vdW-DF2": -0.32, "RPBE-D3": -0.31, "HSE06-D3": -0.36, "ωB97M-V": -0.34}, {"member": "SiH3(NiPr2)", "note": "0.8 per nm²; no bond to the surface; the search also met a lower product of a reaction, at -1.01 eV in r²SCAN+rVV10; its class is unchecked against measurements", "r²SCAN+rVV10": -0.43, "rev-vdW-DF2": -0.4, "RPBE-D3": -0.39, "HSE06-D3": -0.47, "ωB97M-V": -0.49}, {"member": "SiH3(NSi2H6)", "note": "0.8 per nm²; no bond to the surface; the search also met a lower product of a reaction, at -0.83 eV in r²SCAN+rVV10; its class is unchecked against measurements", "r²SCAN+rVV10": -0.34, "rev-vdW-DF2": -0.31, "RPBE-D3": -0.29, "HSE06-D3": -0.45, "ωB97M-V": -0.45}], "agreement": {"margin": 0.05, "all methods": {"on_each_member's_sign": {"agree": 3, "disagree": 0}, "on_each_pair's_order": {"agree": 1, "disagree": 0, "too_close_to_tell": 2}}, "rev-vdW-DF2 against r²SCAN+rVV10": {"on_each_member's_sign": {"agree": 3, "disagree": 0}, "on_each_pair's_order": {"agree": 2, "disagree": 0, "too_close_to_tell": 1}, "mean_difference": 0.0233, "mean_absolute_difference_as_percent_of_the_mean_size": 6.4, "mean_absolute_difference_in_changes_between_members_as_percent_of_their_mean_size": 20.0}, "RPBE-D3 against r²SCAN+rVV10": {"on_each_member's_sign": {"agree": 3, "disagree": 0}, "on_each_pair's_order": {"agree": 2, "disagree": 0, "too_close_to_tell": 1}, "mean_difference": 0.0367, "mean_absolute_difference_as_percent_of_the_mean_size": 10.0, "mean_absolute_difference_in_changes_between_members_as_percent_of_their_mean_size": 30.0}, "HSE06-D3 against r²SCAN+rVV10": {"on_each_member's_sign": {"agree": 3, "disagree": 0}, "on_each_pair's_order": {"agree": 1, "disagree": 0, "too_close_to_tell": 2}, "mean_difference": -0.06, "mean_absolute_difference_as_percent_of_the_mean_size": 16.4, "mean_absolute_difference_in_changes_between_members_as_percent_of_their_mean_size": 80.0}, "ωB97M-V against r²SCAN+rVV10": {"on_each_member's_sign": {"agree": 3, "disagree": 0}, "on_each_pair's_order": {"agree": 1, "disagree": 0, "too_close_to_tell": 2}, "mean_difference": -0.06, "mean_absolute_difference_as_percent_of_the_mean_size": 16.4, "mean_absolute_difference_in_changes_between_members_as_percent_of_their_mean_size": 100.0}}}]}